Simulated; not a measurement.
{"formula": "LiSc(IO3)4", "space_group": "P-1", "property": "band gap", "method": {"name": "HSE06, without phonons or spin–orbit coupling, but for the values that name the coupling", "program": "dft", "known_error": "In our tests on crystals other than halides to which it gave 4 to 6 eV, HSE06 missed 14 measured band gaps by 0.4 eV on average, nearly always too narrow, and 28 edges of absorption by as much, either way."}, "notes": ["The change that spin–orbit coupling makes to the gap is from HSE06 made self-consistent with it.", "Coordinates of k are in the reciprocal axes of the conventional cell."], "structure": {"cell": {"a": 4.843, "b": 6.398, "c": 8.513, "alpha": 86.02, "beta": 89.92, "gamma": 88.47}, "sites": [["Li", "1a", 0, 0, 0], ["Sc", "1c", 0, 0.5, 0], ["I", "2i", 0.0124, 0.797, 0.6578], ["I", "2i", 0.4911, 0.7229, 0.2607], ["O", "2i", 0.1393, 0.7592, 0.863], ["O", "2i", 0.2036, 0.035, 0.6059], ["O", "2i", 0.2478, 0.2751, 0.8937], ["O", "2i", 0.2471, 0.6126, 0.572], ["O", "2i", 0.2805, 0.5174, 0.1841], ["O", "2i", 0.2857, 0.9453, 0.1839]], "relaxed_in": "r²SCAN+rVV10", "starting_structure": "a guess, made by putting other elements into another crystal's structure, and relaxing or resizing it with learned potentials"}, "values": {"band_gap_eV": 4.86, "gap_type": "direct", "valence_top_at": "zone-boundary point k = (0.5, 0, 0)", "conduction_bottom_at": "zone-boundary point k = (0.5, 0, 0)", "least_direct_gap_eV": 4.86, "band_gap_with_spin_orbit_eV": 4.8, "least_direct_gap_with_spin_orbit_eV": 4.8}, "ground_state": {"method": "r²SCAN+rVV10", "program": "dft", "energy_above_hull_meV_per_atom": 3, "band_gap_eV": 3.86, "band_gap_with_spin_orbit_eV": 3.8, "magnetic_order": "none"}, "run_times": {"this_property": ["HSE06 single point with band energies, 2 runs (18 atoms): 12 s (24 k-points, bands at 7 k-points) and 16 s (18 k-points, bands at 2 k-points) on 16 vCPUs.", "HSE06+SOC single point with band energies (18 atoms, 18 k-points, bands at 2 k-points): 70 s on 16 vCPUs (AMD EPYC).", "Together these used 26 vCPU-minutes."]}}